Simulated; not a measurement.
{"material": "amorphous Si₅₉La₂₂Sr₁₉ oxide", "family": "silicate, aluminate and oxynitride glasses", "design": {"Al": 0, "Mg": 0, "Sr": 19, "La": 22, "Y": 0, "Sc": 0, "Ta": 0, "Ti": 0, "nitrogen": 0}, "nominal_atomic_percent": {"Si": 21.85, "La": 8.15, "Sr": 7.04, "O": 62.96}, "method": "One small cell of this glass, which a learned potential quenched from the melt. r²SCAN in the DFT code relaxed the atoms without spin, in a cell whose volume the potential had set, and HSE06 was run on the result. A gap lies between a cell's highest filled and lowest empty levels at Γ, so tail and defect states count. The formation energy is from the elements' crystals and O₂ and N₂ molecules, with no correction. The quench is many orders of magnitude faster than any real melt's, and the glass has no hydrogen or pores, so a deposited film may be denser or lighter. This composition may crystallise or unmix when it is really melted.", "check_against_measurements": "None of these values has been checked against measurements.", "atoms_in_the_cell": {"La": 6, "O": 51, "Si": 18, "Sr": 6}, "shows_crystalline_order": false, "formation_energy_ev_per_atom": -3.173, "r2scan_gap_ev": 4.484, "hse06_gap_ev": 5.569, "relaxation": {"converged": true, "steps": 8, "energy_change_ev": -0.119, "largest_force_left_ev_per_angstrom": 0.037}, "structure_from_the_learned_potential": {"cubic_cell_side_angstrom": 10.675, "positions_angstrom": {"La": [[7.566, 1.934, 9.678], [1.107, 8.013, 2.045], [7.078, 5.747, 7.651], [5.85, 4.939, 0.535], [3.722, 2.613, 9.046], [9.857, 5.458, 10.212]], "O": [[7.518, 10.269, 9.185], [0.459, 9.282, 10.334], [5.811, 7.504, 5.468], [8.008, 2.653, 3.656], [4.866, 5.471, 6.908], [9.901, 4.157, 4.444], [2.789, 8.895, 3.433], [1.416, 6.093, 0.504], [7.515, 5.899, 9.835], [9.708, 10.071, 5.788], [10.224, 1.824, 8.438], [2.532, 4.091, 4.349], [9.401, 7.53, 1.341], [4.923, 10.284, 2.146], [3.652, 6.396, 4.757], [7.082, 9.4, 3.102], [2.885, 0.83, 2.992], [1.444, 10.6, 5.007], [1.475, 6.039, 6.057], [6.215, 10.27, 6.794], [9.479, 6.106, 6.22], [1.29, 6.192, 3.427], [10.293, 1.498, 4.083], [5.257, 8.83, 8.85], [6.002, 0.831, 4.433], [7.437, 4.812, 5.384], [2.706, 9.951, 0.805], [0.449, 3.363, 10.502], [5.794, 3.259, 9.343], [9.071, 2.446, 6.199], [1.517, 1.014, 9.838], [6.981, 6.421, 2.028], [9.634, 1.178, 0.181], [7.679, 3.271, 0.908], [3.215, 7.243, 9.57], [7.632, 8.199, 7.638], [3.963, 6.419, 1.254], [7.005, 1.087, 1.961], [0.082, 6.721, 8.307], [0.248, 4.172, 7.346], [3.623, 7.857, 7.036], [2.713, 9.652, 8.803], [3.461, 4.644, 10.1], [8.586, 3.827, 8.397], [9.412, 5.069, 1.803], [10.355, 9.68, 3.185], [3.957, 10.332, 5.296], [8.825, 6.593, 3.838], [3.967, 1.569, 0.498], [5.747, 3.475, 2.588], [4.766, 1.861, 6.631]], "Si": [[10.564, 10.577, 4.526], [8.847, 5.355, 4.892], [2.189, 5.626, 4.632], [9.288, 2.627, 4.604], [2.774, 10.308, 4.173], [5.196, 0.52, 5.875], [3.712, 8.367, 8.557], [9.722, 3.088, 7.54], [7.123, 2.718, 2.302], [6.636, 9.385, 8.145], [0.229, 5.795, 7.019], [1.816, 10.09, 10.108], [4.504, 6.84, 6.102], [6.246, 0.072, 2.996], [3.624, 0.44, 1.564], [2.963, 6.073, 0.014], [0.117, 1.881, 10.021], [8.581, 6.406, 2.188]], "Sr": [[0.908, 3.971, 2.365], [5.031, 7.719, 3.015], [9.936, 9.175, 8.104], [7.942, 8.591, 5.157], [4.978, 3.743, 4.914], [8.821, 9.85, 1.236]]}}, "structure_relaxed_by_dft": {"cubic_cell_side_angstrom": 10.675, "positions_angstrom": {"La": [[7.55, 1.937, 9.646], [1.093, 8.021, 2.07], [7.095, 5.795, 7.627], [5.848, 4.965, 0.546], [3.664, 2.662, 9.113], [9.822, 5.408, 10.203]], "O": [[7.427, 10.278, 9.225], [0.503, 9.232, 10.283], [5.81, 7.532, 5.51], [8.043, 2.644, 3.616], [4.869, 5.508, 6.944], [9.922, 4.163, 4.416], [2.772, 8.883, 3.484], [1.391, 6.09, 0.508], [7.508, 5.867, 9.818], [9.678, 10.094, 5.804], [10.22, 1.814, 8.397], [2.536, 4.081, 4.358], [9.373, 7.563, 1.331], [4.889, 10.298, 2.176], [3.675, 6.375, 4.754], [7.073, 9.426, 3.104], [2.85, 0.818, 3.046], [1.436, 10.585, 5.083], [1.51, 6.017, 6.076], [6.203, 10.273, 6.81], [9.495, 6.089, 6.191], [1.306, 6.203, 3.447], [10.323, 1.497, 4.088], [5.302, 8.688, 8.785], [6.002, 0.846, 4.435], [7.434, 4.847, 5.318], [2.656, 9.962, 0.853], [0.479, 3.322, 10.463], [5.731, 3.217, 9.4], [9.062, 2.462, 6.167], [1.524, 0.984, 9.796], [6.985, 6.432, 2.051], [9.642, 1.123, 0.121], [7.685, 3.27, 0.87], [3.213, 7.191, 9.532], [7.706, 8.244, 7.624], [3.926, 6.49, 1.267], [6.971, 1.092, 1.946], [0.058, 6.692, 8.293], [0.252, 4.155, 7.328], [3.571, 7.869, 7.002], [2.805, 9.656, 8.849], [3.446, 4.647, 10.181], [8.573, 3.816, 8.37], [9.411, 5.077, 1.79], [10.363, 9.686, 3.221], [3.971, 10.339, 5.317], [8.878, 6.615, 3.814], [3.882, 1.599, 0.571], [5.772, 3.495, 2.594], [4.798, 1.882, 6.635]], "Si": [[10.57, 10.579, 4.56], [8.859, 5.361, 4.851], [2.205, 5.615, 4.639], [9.315, 2.641, 4.577], [2.767, 10.296, 4.227], [5.21, 0.535, 5.889], [3.725, 8.329, 8.538], [9.718, 3.085, 7.51], [7.13, 2.721, 2.276], [6.651, 9.37, 8.137], [0.234, 5.778, 6.999], [1.84, 10.074, 10.109], [4.493, 6.849, 6.106], [6.223, 0.086, 2.997], [3.575, 0.45, 1.615], [2.942, 6.091, 0.043], [0.122, 1.846, 9.979], [8.589, 6.418, 2.177]], "Sr": [[0.986, 4.02, 2.317], [5.019, 7.742, 3.014], [10.003, 9.143, 8.076], [7.948, 8.579, 5.134], [4.986, 3.749, 4.909], [8.802, 9.874, 1.258]]}}, "run_times": ["a learned potential's quench at 7 K/ps in LAMMPS, 4 melts to a run, 4 runs (397 to 402 atoms): 3,470 to 3,765 s each on 4 vCPUs (AMD EPYC).", "a learned potential's quench of 6 small cells in LAMMPS (81 atoms): 220 s on 4 vCPUs (AMD EPYC).", "r²SCAN relaxation, 6 runs (76 to 81 atoms): 27 to 76 s each on 16 vCPUs (AMD EPYC).", "r²SCAN single point, 6 runs (76 to 81 atoms): 6 to 21 s each on 16 vCPUs (AMD EPYC, Intel Xeon).", "HSE06 single point, 6 runs (76 to 81 atoms): 12 to 27 s each on 16 vCPUs (AMD EPYC, Intel Xeon)."]}